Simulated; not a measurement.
{"formula": "NaAgF3", "space_group": "P2_1/c", "property": "effective masses", "method": {"name": "r²SCAN without spin–orbit coupling or phonons, as the bare bands' conductivity masses, averaged over each edge's carriers at 300 K", "program": "The DFT code and BoltzTraP2 26.3.1", "known_error": "We have no test on magnets or on bands as narrow as its holes', whose masses depend strongly on the functional, and whose real carriers often hop as small polarons."}, "notes": ["A carrier's mass is the harmonic mean over directions.", "The distance to the next band is the least at one k-point, among the states within 0.1 eV of the edge.", "The moments are held in their order, which a real crystal may have lost at 300 K. Another order, even of nearly the same energy, can halve or double a heavy mass.", "Values are capped at 50 mₑ. A heavier mass is only rough, and the interpolation's noise can make it far too light.", "The remaining notes are on the crystal's structure and ground state.", "r²SCAN can choose the wrong magnetic order, or give one to a crystal that really has none."], "caution": "Some of these results are doubtful; see the notes after them.", "values": {"electron_mass_mₑ": 2.7, "electron_masses_by_direction_mₑ": {"along a": 1.8, "along b": 1.9, "normal to the ab plane": "over 50"}, "electron_density_of_states_mass_mₑ": 9.9, "effective_density_of_conduction_states_at_300_K_per_cm3": 7.8e+20, "distance_to_the_next_conduction_band_of_its_spin_eV": 0.0, "hole_mass_mₑ": 4.9, "hole_masses_by_direction_mₑ": {"along b": 4.5, "at 13° from the normal to the ab plane": 4.7, "at 13° from a": 5.5}, "hole_density_of_states_mass_mₑ": 4.3, "effective_density_of_valence_states_at_300_K_per_cm3": 2.2e+20, "distance_to_the_next_valence_band_of_its_spin_eV": 0.05}, "structure": {"cell": {"a": 5.671, "b": 5.854, "c": 9.851, "beta": 121.17}, "sites": [["Na", "4e", 0.2052, 0.057, 0.7203], ["Ag", "2a", 0, 0, 0], ["Ag", "2d", 0.5, 0, 0.5], ["F", "4e", 0.1674, 0.6795, 0.3892], ["F", "4e", 0.1442, 0.1859, 0.463], ["F", "4e", 0.4342, 0.1033, 0.2829]], "relaxed_in": "r²SCAN", "starting_structure": "a guess, made by putting other elements into another crystal's structure, and relaxing or resizing it with learned potentials"}, "ground_state": {"method": "r²SCAN", "program": "dft", "energy_above_hull_meV_per_atom": 3, "magnetic_order": "antiferromagnetic"}, "notes_on_the_results": {"notes": ["Electrons: 1.80 mₑ along a, 1.89 along b and 87 normal to the ab plane, with a harmonic mean of 2.74. Their density-of-states mass, with all bands and valleys, is 9.88 mₑ. At the edge's own wavevector, the next band of its spin lies 0.03 eV higher. Among the states within 0.1 eV of the edge, that vertical distance falls to zero.", "The gap of these bands, 0.82 eV, is well under HSE06's, 2.59, so their edges may be other states than the real ones, or have other shapes.", "The magnetic cell is twice as large as the crystal's primitive cell. That folds the bands, so the next band can be the same one, brought from another wavevector.", "The remaining notes are on the crystal's structure and ground state.", "Without a U, the gap in r²SCAN of a compound with moments on an open d shell can be several times too narrow."]}, "run_times": {"this_property": ["r²SCAN single point with band energies, 11 runs (40 atoms, 75 k-points, spin-polarised): from 36 s (bands at 1 k-point) to 3.7 min (bands at 131 k-points) on 16 vCPUs, summing to 27 min.", "BoltzTraP2, band interpolation and Boltzmann transport (40 atoms, 16 bands, 496 irreducible k-points): 19 s on 4 vCPUs (AMD EPYC).", "Together these used 7.3 vCPU-hours."]}}